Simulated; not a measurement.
{"material": "C2/c Y₂MoO₆(010) on P-3m1 MgI₂(0001)", "family": "junctions of semiconductors and insulators", "design": {"substrate": "MgI2", "film": "Y2MoO6", "fit": 1}, "method": "One abrupt interface between two stoichiometric slabs in vacuum, at 0 K, with the film strained to the substrate. Indices are on the axes of each space group's standard setting. Each crystal was relaxed beforehand in r²SCAN+rVV10 in VASP. The learned potential PET-MAD ranked its faces and endings, and with D3 chose the arrangement, and but for magnetic metals and some other magnets set the film's thinning and inner displacements and each slab's far face, which DFT holds as they are. r²SCAN+rVV10 in our DFT code (PAW, 480 eV, dipole correction) relaxed up to 6 Å on each side of the interface, and the same atoms of each slab alone, for up to three pairs of endings. The values are those of the pair with the highest work of separation less the cost of its two cuts, which is the potential's less what the bare slabs gain in DFT. Band edges are those of the unstrained bulk crystals in HSE06, plus any spin–orbit shift from r²SCAN in VASP, lined up by the atoms' potentials in each slab's middle, and followed to the interface along any field there.", "check_against_measurements": {"summary": "The valence offsets were compared with published measurements on 103 pairs, whatever face was measured, and the conduction offsets on 40, many of them derived from measured gaps. They were 0.91 and 0.93 eV off (root mean square). Half of the valence offsets were within 0.38 eV, but 19 missed by over 1 eV, and the worst by 3.9 eV. Sorted afterwards, those with a face that is said to be made neutral by a partly filled plane, or with a warning of a field, did no better than predicting no change, and those with a gap of over 6 eV were about 1.2 eV off. The work and the dipole are unchecked. About a fifth of the library was added after this comparison: most of its magnets, ordered alloys and semimetals, every crystal of over 24 atoms, and those with Pr, Nd or a noble gas.", "properties": {"valence offset": {"bar": "missed, with a mean error in a change of 0.92 eV, against a bar of 0.35 and 1.76 for predicting no change", "least_change_taken_as_resolved": "0.95 eV"}, "conduction offset": {"bar": "missed, with a mean error in a change of 0.70 eV, against a bar of 0.35 and 1.42 for predicting no change", "least_change_taken_as_resolved": "0.95 eV"}}}, "warnings": ["Only those faces of Y₂MoO₆ that have small cells were tried, so it may have one of lower energy.", "Nothing tests how far the two crystals would react in time, or whether this interface could be grown. Other faces, endings or oxygen contents can give very different values."], "substrate": {"formula": "MgI2", "space_group": "P-3m1", "lattice_lengths_A": [4.155, 4.155, 6.869], "face": "(0001)", "cells_in_the_ending": 1, "outer_planes_before_relaxing": "I, Mg at 1.7 Å", "on_the_relaxed_bare_face": "each element's outermost atom lies at a depth of 0.0 Å for I and 1.7 Å for Mg", "hse06_gap_eV": 4.14, "r2scan_rvv10_gap_without_spin_orbit_coupling_eV": 4.08, "spin_orbit_coupling_included": true, "bare_ionisation_energy_eV": 6.64, "bare_electron_affinity_eV": 2.5}, "film": {"formula": "Y2MoO6", "space_group": "C2/c", "lattice_lengths_A": [16.307, 10.98, 5.335], "face": "(010)", "cells_in_the_ending": 1, "outer_planes_before_relaxing": "O₄, O₂ at 0.4 Å, Y₃ at 1.0 Å, YMo₂ at 1.3 Å", "on_the_relaxed_bare_face": "each element's outermost atom lies at a depth of 0.0 Å for O, 0.9 Å for Y and 1.2 Å for Mo", "note": "The lattice lengths are the unstrained crystal's, and the bare levels the strained film's.", "hse06_gap_eV": 3.33, "r2scan_rvv10_gap_without_spin_orbit_coupling_eV": 2.3, "spin_orbit_coupling_included": true, "bare_ionisation_energy_eV": 7.91, "bare_electron_affinity_eV": 4.58}, "fit": "2 cells of Y₂MoO₆(010) on 11 of MgI₂(0001), with [001] along [5-4-10], in 164.5 Å² and 387 atoms; the film is strained by +3.5% and −3.8% in the plane and +0.0% along its normal", "values": {"valence_offset_eV": -0.96, "conduction_offset_eV": -1.76, "work_of_separation_J_per_m2": 0.25, "shortest_distance_across_A": 3.24, "interface_dipole_eV": 0.31, "alignment": "staggered (type II), with the lower conduction edge in Y₂MoO₆ and the higher valence edge in MgI₂"}, "standard_errors": {}, "definitions": {"valence_offset_eV": "The film's valence edge less the substrate's.", "conduction_offset_eV": "The film's conduction edge less the substrate's.", "work_of_separation_J_per_m2": "The energy to part the interface into two relaxed slabs, with the film still strained.", "shortest_distance_across_A": "The shortest distance between an atom of the substrate and one of the film.", "interface_dipole_eV": "How far joining raises the film's levels against the substrate's, from where a common vacuum level puts them."}, "search": ["the learned potential PET-MAD, with D3's dispersion, relaxed 30 placings of 2 pairs of endings, and has a work of separation of 0.26 J/m² for this one", "MgI₂ ends, before relaxing and in one cell of its face, in I, Mg at 1.7 Å", "Y₂MoO₆ ends, before relaxing and in one cell of its face, in O₄, O₂ at 0.4 Å, Y₃ at 1.0 Å, YMo₂ at 1.3 Å"], "other_endings": ["in the same DFT with Y₂MoO₆ ending in O, O₃ at 0.5 Å, O₂ at 0.8 Å, Y₃ at 1.4 Å (the cut goes through a plane of O₄, and leaves it partly filled, with O), which ranks 0.16 J/m² behind: valence offset −0.83 eV, conduction offset −1.64 eV, dipole +0.37 eV and work of separation 0.25 J/m², with a bare ionisation energy of 7.84 eV for Y₂MoO₆ and O–I nearest across (its joined cell's furthest atom, of O, moved 1.32 Å; less sure, for a rearranged joined cell)"], "bonding": "shortest distance across 3.24 Å (O–I, the film's atom first); contacts within 1.17 times their covalent radii and 0.7 Å of both atoms' shortest: Y–I 1.8 per nm² at 3.69–3.72 Å", "structure": {"cell_A": [[-2.078, 10.796, 0.0], [-14.544, -3.599, 0.0], [0.0, 0.0, 56.0]], "symbols": "I Mg I I Mg I I Mg I I Mg I I Mg I I Mg I I Mg I I Mg I I Mg I I Mg I I Mg I I Mg I I Mg I I Mg I I Mg I I Mg I I Mg I I Mg I I Mg I I Mg I I Mg I I Mg I I Mg I I Mg I I Mg I I Mg I I Mg I I Mg I I Mg I I Mg I I Mg I I Mg I I Mg I O O O O O O Y Y Y Y Mo Mo O O O O O O O O O O O O Mo Mo Y Y Y Y O O O O O O O O O O O O Y Y Y Y Mo Mo O O O O O O O O O O O O Mo Mo Y Y Y Y O O O O O O O O O O O O Y Y Y Y Mo Mo O O O O O O O O O O O O Mo Mo Y Y Y Y O O O O O O O O O O O O Y Y Y Y Mo Mo O O O O O O O O O O O O Mo Mo Y Y Y Y O O O O O O O O O O O O Y Y Y Y Mo Mo O O O O O O O O O O O O Mo Mo Y Y Y Y O O O O O O O O O O O O Y Y Y Y Mo Mo O O O O O O O O O O O O Mo Mo Y Y Y Y O O O O O O O O O O O O Y Y Y Y Mo Mo O O O O O O O O O O O O Mo Mo Y Y Y Y O O O O O O O O O O O O Y Y Y Y Mo Mo O O O O O O O O O O O O Mo Mo Y Y Y Y O O O O O O", "substrate_atoms": 99, "positions_from_the_learned_potential_A": [[-10.39, 1.2, 7.47], [-12.47, -0.01, 9.12], [-12.47, 2.39, 10.78], [-10.39, 1.2, 14.3], [-12.47, 0.0, 15.97], [-12.47, 2.4, 17.63], [-10.36, 1.18, 21.15], [-12.46, -0.02, 22.8], [-12.41, 2.38, 24.47], [-12.47, 4.79, 7.47], [-14.55, 3.59, 9.12], [-14.55, 5.99, 10.78], [-12.47, 4.8, 14.3], [-14.54, 3.6, 15.97], [-14.54, 6.0, 17.63], [-12.5, 4.78, 21.16], [-14.55, 3.62, 22.94], [-14.54, 6.02, 24.56], [-6.24, 1.2, 7.47], [-8.32, -0.01, 9.12], [-8.32, 2.39, 10.78], [-6.23, 1.2, 14.3], [-8.31, 0.0, 15.97], [-8.31, 2.4, 17.63], [-6.25, 1.17, 21.19], [-8.33, -0.04, 22.88], [-8.31, 2.41, 24.51], [-8.31, 4.79, 7.47], [-10.39, 3.59, 9.12], [-10.39, 5.99, 10.78], [-8.31, 4.8, 14.3], [-10.39, 3.6, 15.97], [-10.39, 6.0, 17.63], [-8.3, 4.75, 21.09], [-10.38, 3.59, 22.79], [-10.37, 6.02, 24.35], [-10.39, 8.39, 7.47], [-12.47, 7.19, 9.12], [-10.39, -1.2, 10.78], [-10.39, 8.4, 14.3], [-12.47, 7.2, 15.97], [-10.39, -1.2, 17.63], [-10.38, 8.41, 21.12], [-12.49, 7.18, 22.8], [-10.42, -1.23, 24.45], [-2.08, 1.2, 7.47], [-4.16, -0.01, 9.12], [-4.16, 2.39, 10.78], [-2.08, 1.2, 14.3], [-4.16, 0.0, 15.97], [-4.16, 2.4, 17.63], [-2.07, 1.2, 21.14], [-4.13, 0.02, 22.83], [-4.14, 2.44, 24.45], [-4.16, 4.79, 7.47], [-6.24, 3.59, 9.12], [-6.24, 5.99, 10.78], [-4.16, 4.8, 14.3], [-6.23, 3.6, 15.97], [-6.23, 6.0, 17.63], [-4.12, 4.81, 21.13], [-6.2, 3.59, 22.78], [-6.26, 5.97, 24.37], [-6.24, 8.39, 7.47], [-8.32, 7.19, 9.12], [-6.24, -1.2, 10.78], [-6.23, 8.4, 14.3], [-8.31, 7.2, 15.97], [-6.23, -1.2, 17.63], [-6.22, 8.41, 21.14], [-8.31, 7.18, 22.74], [-6.24, -1.22, 24.51], [-12.47, -2.4, 7.47], [-2.08, 10.79, 9.12], [-14.55, -1.2, 10.78], [-12.47, -2.4, 14.3], [0.0, 0.0, 15.97], [-14.54, -1.2, 17.63], [-12.47, -2.43, 21.13], [-14.53, -3.57, 22.86], [-14.55, -1.18, 24.41], [-14.55, 1.2, 7.47], [-2.08, 3.59, 9.12], [-2.08, 5.99, 10.78], [-14.54, 1.2, 14.3], [-2.08, 3.6, 15.97], [-2.08, 6.0, 17.63], [-14.54, 1.25, 21.19], [-2.06, 3.62, 22.83], [-2.11, 6.0, 24.56], [-2.08, 8.39, 7.47], [-4.16, 7.19, 9.12], [-4.16, 9.59, 10.78], [-2.08, 8.4, 14.3], [-4.16, 7.2, 15.97], [-4.16, 9.6, 17.63], [-2.07, 8.41, 21.23], [-4.14, 7.18, 22.85], [-4.21, 9.62, 24.48], [-2.07, 6.18, 48.53], [-14.57, 5.81, 48.53], [-5.57, -0.69, 48.48], [-10.01, 7.29, 48.48], [-5.31, 8.5, 48.28], [-10.28, -1.91, 48.27], [-16.11, 6.9, 47.58], [-3.47, 7.14, 47.45], [-13.16, 4.85, 47.45], [-8.31, 6.0, 47.22], [-6.55, 9.36, 47.35], [-11.12, 8.03, 47.34], [-4.46, 5.28, 46.57], [-12.16, 6.71, 46.57], [-7.28, 7.9, 46.53], [-8.31, -1.3, 46.53], [-2.43, 8.8, 46.39], [-14.2, 3.2, 46.39], [-6.92, 5.03, 45.87], [-9.7, 6.97, 45.87], [-1.17, 0.55, 45.68], [-14.42, 6.06, 45.68], [-4.71, 8.22, 45.54], [-11.92, 3.77, 45.53], [-3.82, 9.73, 44.99], [-13.84, 7.66, 44.98], [-15.59, 4.2, 44.81], [-5.78, 6.37, 44.54], [-10.84, 5.62, 44.54], [-8.83, 8.7, 44.58], [-3.02, -0.52, 43.85], [-12.57, 7.11, 43.85], [-2.55, 9.35, 43.79], [-13.04, -2.76, 43.79], [-7.22, 7.62, 43.52], [-9.41, 4.38, 43.52], [-9.93, 7.08, 43.13], [-5.66, -0.49, 43.13], [-14.57, 5.31, 42.94], [-2.05, 6.69, 42.93], [-12.05, 4.4, 42.79], [-4.58, 7.59, 42.79], [-8.31, 6.0, 42.11], [-11.36, 8.29, 42.06], [-6.3, 9.1, 42.06], [-16.11, 6.9, 41.87], [-13.36, 4.91, 41.68], [-3.27, 7.08, 41.67], [-12.39, 6.35, 41.02], [-3.19, 0.23, 41.02], [-13.9, 3.36, 40.91], [-2.74, 8.64, 40.91], [-8.1, -1.08, 40.73], [-7.48, 7.68, 40.73], [-14.76, 5.88, 40.41], [-0.83, 0.72, 40.4], [-10.0, 6.83, 40.23], [-6.63, 5.16, 40.23], [-10.46, -1.57, 40.12], [-5.12, 8.15, 40.12], [-10.54, 5.28, 39.46], [-6.09, 6.71, 39.45], [-8.84, 8.69, 39.27], [-13.58, 7.3, 39.08], [-4.08, 10.09, 39.08], [-15.58, 4.2, 39.03], [-11.85, 5.79, 38.35], [-4.77, 6.2, 38.34], [-9.32, 4.89, 38.21], [-7.3, 7.11, 38.2], [-12.93, -2.28, 38.01], [-2.65, 8.88, 38.01], [-2.13, 6.18, 37.64], [-14.49, 5.81, 37.64], [-5.74, -0.99, 37.45], [-9.85, 7.59, 37.44], [-5.29, 8.89, 37.3], [-10.29, -2.31, 37.3], [-16.1, 6.9, 36.62], [-3.57, 7.39, 36.57], [-13.06, 4.6, 36.57], [-8.32, 6.0, 36.38], [-6.61, 9.41, 36.19], [-11.06, 7.98, 36.19], [-4.6, 5.45, 35.53], [-12.02, 6.53, 35.53], [-7.14, 7.86, 35.42], [-8.45, -1.26, 35.42], [-2.39, 8.81, 35.25], [-14.24, 3.18, 35.24], [-6.97, 4.98, 34.92], [-9.66, 7.01, 34.91], [-1.17, 0.54, 34.74], [-14.42, 6.06, 34.74], [-4.74, 8.33, 34.63], [-11.87, 3.65, 34.63], [-3.79, 9.77, 33.97], [-13.88, 7.61, 33.96], [-15.59, 4.2, 33.78], [-5.78, 6.4, 33.59], [-10.84, 5.59, 33.59], [-8.83, 8.7, 33.54], [-3.02, -0.51, 32.86], [-12.56, 7.1, 32.85], [-2.57, 9.39, 32.72], [-13.02, -2.79, 32.71], [-7.21, 7.61, 32.54], [-9.41, 4.38, 32.54], [-9.92, 7.08, 32.12], [-5.66, -0.49, 32.12], [-14.59, 5.34, 31.85], [-2.04, 6.65, 31.85], [-12.06, 4.4, 31.8], [-4.57, 7.58, 31.8], [-8.31, 6.0, 31.08], [-11.36, 8.32, 31.12], [-6.3, 9.07, 31.13], [-16.1, 6.9, 30.84], [-13.32, 4.96, 30.66], [-3.31, 7.03, 30.66], [-12.42, 6.46, 30.1], [-3.15, 0.13, 30.1], [-13.92, 3.36, 29.96], [-2.71, 8.64, 29.96], [-8.15, -1.12, 29.78], [-7.42, 7.72, 29.78], [-14.71, 5.9, 29.26], [-0.87, 0.69, 29.24], [-9.85, 6.82, 29.13], [-6.77, 5.18, 29.13], [-10.6, -1.39, 29.09], [-4.97, 7.98, 29.09], [-10.6, 5.34, 28.35], [-6.03, 6.66, 28.35], [-8.82, 8.71, 28.42], [-13.67, 7.55, 28.18], [-4.0, 9.84, 28.19], [-15.59, 4.2, 28.09], [-11.82, 6.18, 27.39], [-4.8, 5.81, 27.39], [-9.51, 4.6, 27.19], [-7.12, 7.4, 27.19], [-12.99, -2.26, 27.09], [-2.56, 8.89, 27.1], [-1.03, 0.79, 48.53], [-13.53, 0.41, 48.53], [-6.61, 4.71, 48.48], [-8.98, 1.9, 48.48], [-4.27, 3.11, 48.28], [-11.32, 3.48, 48.27], [-15.07, 1.5, 47.58], [-2.44, 1.75, 47.45], [-12.12, -0.55, 47.45], [-7.27, 0.6, 47.22], [-5.51, 3.96, 47.35], [-10.08, 2.64, 47.34], [-3.43, -0.12, 46.57], [-11.12, 1.32, 46.57], [-6.24, 2.5, 46.53], [-9.35, 4.1, 46.53], [-1.39, 3.41, 46.39], [-13.16, -2.2, 46.39], [-5.88, -0.37, 45.87], [-8.66, 1.57, 45.87], [-2.21, 5.94, 45.68], [-13.39, 0.66, 45.68], [-3.67, 2.82, 45.54], [-10.88, -1.63, 45.53], [-2.79, 4.33, 44.99], [-12.8, 2.26, 44.98], [-14.55, -1.2, 44.81], [-4.75, 0.97, 44.54], [-9.8, 0.22, 44.54], [-7.79, 3.3, 44.58], [-4.06, 4.88, 43.85], [-11.53, 1.71, 43.85], [-1.51, 3.96, 43.79], [-14.08, 2.64, 43.79], [-6.18, 2.22, 43.52], [-8.37, -1.02, 43.52], [-8.89, 1.68, 43.13], [-6.7, 4.91, 43.13], [-13.53, -0.09, 42.94], [-1.02, 1.29, 42.93], [-11.01, -1.0, 42.79], [-3.54, 2.19, 42.79], [-7.27, 0.6, 42.11], [-10.32, 2.89, 42.06], [-5.27, 3.7, 42.06], [-15.07, 1.5, 41.87], [-12.32, -0.48, 41.68], [-2.23, 1.68, 41.67], [-11.35, 0.95, 41.02], [-4.23, 5.63, 41.02], [-12.86, -2.04, 40.91], [-1.7, 3.24, 40.91], [-9.14, 4.31, 40.73], [-6.45, 2.28, 40.73], [-13.72, 0.48, 40.41], [-1.87, 6.12, 40.4], [-8.97, 1.44, 40.23], [-5.59, -0.24, 40.23], [-11.5, 3.83, 40.12], [-4.08, 2.75, 40.12], [-9.5, -0.12, 39.46], [-5.05, 1.31, 39.45], [-7.8, 3.3, 39.27], [-12.54, 1.9, 39.08], [-3.04, 4.69, 39.08], [-14.54, -1.2, 39.03], [-10.81, 0.39, 38.35], [-3.74, 0.8, 38.34], [-8.28, -0.51, 38.21], [-6.27, 1.71, 38.2], [-13.97, 3.11, 38.01], [-1.61, 3.48, 38.01], [-1.1, 0.78, 37.64], [-13.45, 0.41, 37.64], [-6.78, 4.41, 37.45], [-8.81, 2.19, 37.44], [-4.25, 3.5, 37.3], [-11.33, 3.09, 37.3], [-15.06, 1.5, 36.62], [-2.53, 1.99, 36.57], [-12.02, -0.8, 36.57], [-7.28, 0.6, 36.38], [-5.57, 4.02, 36.19], [-10.02, 2.58, 36.19], [-3.56, 0.05, 35.53], [-10.98, 1.13, 35.53], [-6.11, 2.46, 35.42], [-9.49, 4.14, 35.42], [-1.35, 3.41, 35.25], [-13.2, -2.22, 35.24], [-5.93, -0.42, 34.92], [-8.62, 1.62, 34.91], [-2.21, 5.93, 34.74], [-13.38, 0.66, 34.74], [-3.71, 2.93, 34.63], [-10.83, -1.75, 34.63], [-2.75, 4.38, 33.97], [-12.84, 2.21, 33.96], [-14.55, -1.2, 33.78], [-4.75, 1.0, 33.59], [-9.8, 0.19, 33.59], [-7.79, 3.3, 33.54], [-4.06, 4.89, 32.86], [-11.53, 1.7, 32.85], [-1.53, 3.99, 32.72], [-14.06, 2.61, 32.71], [-6.17, 2.21, 32.54], [-8.37, -1.01, 32.54], [-8.89, 1.68, 32.12], [-6.7, 4.91, 32.12], [-13.56, -0.05, 31.85], [-0.99, 1.25, 31.85], [-11.02, -0.99, 31.79], [-3.53, 2.18, 31.79], [-7.27, 0.6, 31.08], [-10.32, 2.92, 31.12], [-5.26, 3.67, 31.12], [-15.07, 1.5, 30.84], [-12.28, -0.44, 30.66], [-2.27, 1.64, 30.66], [-11.39, 1.07, 30.1], [-4.21, 5.53, 30.1], [-12.88, -2.04, 29.96], [-1.67, 3.24, 29.96], [-9.2, 4.28, 29.78], [-6.4, 2.32, 29.78], [-13.68, 0.5, 29.25], [-1.92, 6.09, 29.26], [-8.83, 1.42, 29.15], [-5.72, -0.21, 29.15], [-11.65, 4.01, 29.09], [-3.94, 2.59, 29.09], [-9.56, -0.06, 28.34], [-5.0, 1.27, 28.34], [-7.8, 3.29, 28.42], [-12.64, 2.16, 28.19], [-2.96, 4.44, 28.19], [-14.54, -1.2, 28.08], [-10.78, 0.78, 27.39], [-3.77, 0.41, 27.39], [-8.46, -0.79, 27.19], [-6.09, 2.0, 27.18], [-14.08, 3.11, 27.11], [-1.56, 3.45, 27.1]], "relaxed_positions_A": [[-10.39, 1.2, 7.47], [-12.47, -0.01, 9.12], [-12.47, 2.39, 10.78], [-10.39, 1.2, 14.3], [-12.47, 0.0, 15.97], [-12.47, 2.4, 17.63], [-10.36, 1.18, 21.14], [-12.46, -0.02, 22.78], [-12.39, 2.38, 24.47], [-12.47, 4.79, 7.47], [-14.55, 3.59, 9.12], [-14.55, 5.99, 10.78], [-12.47, 4.8, 14.3], [-14.54, 3.6, 15.97], [-14.54, 6.0, 17.63], [-12.49, 4.78, 21.16], [-14.54, 3.61, 22.93], [-14.54, 6.01, 24.55], [-6.24, 1.2, 7.47], [-8.32, -0.01, 9.12], [-8.32, 2.39, 10.78], [-6.23, 1.2, 14.3], [-8.31, 0.0, 15.97], [-8.31, 2.4, 17.63], [-6.25, 1.18, 21.18], [-8.33, -0.03, 22.86], [-8.32, 2.4, 24.52], [-8.31, 4.79, 7.47], [-10.39, 3.59, 9.12], [-10.39, 5.99, 10.78], [-8.31, 4.8, 14.3], [-10.39, 3.6, 15.97], [-10.39, 6.0, 17.63], [-8.31, 4.76, 21.1], [-10.37, 3.59, 22.78], [-10.37, 6.03, 24.38], [-10.39, 8.39, 7.47], [-12.47, 7.19, 9.12], [-10.39, -1.2, 10.78], [-10.39, 8.4, 14.3], [-12.47, 7.2, 15.97], [-10.39, -1.2, 17.63], [-10.38, 8.42, 21.12], [-12.48, 7.19, 22.79], [-10.42, -1.24, 24.47], [-2.08, 1.2, 7.47], [-4.16, -0.01, 9.12], [-4.16, 2.39, 10.78], [-2.08, 1.2, 14.3], [-4.16, 0.0, 15.97], [-4.16, 2.4, 17.63], [-2.08, 1.21, 21.13], [-4.14, 0.02, 22.81], [-4.15, 2.44, 24.46], [-4.16, 4.79, 7.47], [-6.24, 3.59, 9.12], [-6.24, 5.99, 10.78], [-4.16, 4.8, 14.3], [-6.23, 3.6, 15.97], [-6.23, 6.0, 17.63], [-4.13, 4.81, 21.12], [-6.21, 3.59, 22.78], [-6.27, 5.97, 24.39], [-6.24, 8.39, 7.47], [-8.32, 7.19, 9.12], [-6.24, -1.2, 10.78], [-6.23, 8.4, 14.3], [-8.31, 7.2, 15.97], [-6.23, -1.2, 17.63], [-6.23, 8.41, 21.14], [-8.31, 7.19, 22.74], [-6.23, -1.21, 24.52], [-12.47, -2.4, 7.47], [-2.08, 10.79, 9.12], [-14.55, -1.2, 10.78], [-12.47, -2.4, 14.3], [0.0, 0.0, 15.97], [-14.54, -1.2, 17.63], [-12.47, -2.42, 21.12], [-14.54, -3.58, 22.84], [-14.55, -1.18, 24.41], [-14.55, 1.2, 7.47], [-2.08, 3.59, 9.12], [-2.08, 5.99, 10.78], [-14.54, 1.2, 14.3], [-2.08, 3.6, 15.97], [-2.08, 6.0, 17.63], [-14.54, 1.25, 21.18], [-2.08, 3.62, 22.82], [-2.11, 6.01, 24.56], [-2.08, 8.39, 7.47], [-4.16, 7.19, 9.12], [-4.16, 9.59, 10.78], [-2.08, 8.4, 14.3], [-4.16, 7.2, 15.97], [-4.16, 9.6, 17.63], [-2.07, 8.41, 21.22], [-4.15, 7.18, 22.83], [-4.23, 9.63, 24.48], [-2.07, 6.19, 48.53], [-14.57, 5.81, 48.53], [-5.57, -0.68, 48.48], [-10.02, 7.3, 48.48], [-5.32, 8.51, 48.28], [-10.28, -1.91, 48.27], [-16.11, 6.9, 47.58], [-3.48, 7.15, 47.45], [-13.16, 4.86, 47.45], [-8.31, 6.0, 47.22], [-6.55, 9.36, 47.34], [-11.12, 8.04, 47.34], [-4.47, 5.28, 46.56], [-12.16, 6.72, 46.56], [-7.28, 7.9, 46.52], [-8.31, -1.3, 46.52], [-2.43, 8.81, 46.39], [-14.2, 3.2, 46.38], [-6.92, 5.03, 45.87], [-9.7, 6.97, 45.87], [-1.17, 0.55, 45.68], [-14.43, 6.06, 45.68], [-4.71, 8.22, 45.53], [-11.92, 3.77, 45.53], [-3.83, 9.74, 44.98], [-13.84, 7.66, 44.98], [-15.59, 4.2, 44.81], [-5.79, 6.37, 44.53], [-10.84, 5.62, 44.54], [-8.83, 8.7, 44.58], [-3.02, -0.52, 43.85], [-12.57, 7.11, 43.85], [-2.55, 9.36, 43.79], [-13.04, -2.75, 43.78], [-7.22, 7.62, 43.52], [-9.41, 4.38, 43.52], [-9.93, 7.08, 43.13], [-5.66, -0.48, 43.13], [-14.57, 5.31, 42.93], [-2.06, 6.69, 42.93], [-12.05, 4.4, 42.79], [-4.58, 7.59, 42.79], [-8.31, 6.0, 42.1], [-11.36, 8.29, 42.06], [-6.31, 9.1, 42.05], [-16.11, 6.9, 41.86], [-13.36, 4.92, 41.68], [-3.27, 7.08, 41.67], [-12.39, 6.35, 41.01], [-3.19, 0.23, 41.01], [-13.9, 3.37, 40.9], [-2.74, 8.64, 40.9], [-8.1, -1.08, 40.73], [-7.49, 7.68, 40.73], [-14.76, 5.88, 40.4], [-0.83, 0.72, 40.4], [-10.01, 6.84, 40.23], [-6.63, 5.16, 40.22], [-10.46, -1.57, 40.11], [-5.12, 8.15, 40.12], [-10.54, 5.28, 39.46], [-6.09, 6.72, 39.45], [-8.84, 8.7, 39.27], [-13.58, 7.3, 39.07], [-4.08, 10.09, 39.07], [-15.58, 4.2, 39.02], [-11.85, 5.79, 38.34], [-4.78, 6.2, 38.34], [-9.32, 4.89, 38.2], [-7.31, 7.11, 38.2], [-12.93, -2.28, 38.0], [-2.65, 8.88, 38.0], [-2.14, 6.18, 37.64], [-14.49, 5.81, 37.64], [-5.74, -0.99, 37.44], [-9.85, 7.59, 37.44], [-5.29, 8.9, 37.3], [-10.3, -2.31, 37.3], [-16.1, 6.9, 36.62], [-3.57, 7.39, 36.57], [-13.06, 4.6, 36.57], [-8.32, 6.0, 36.37], [-6.61, 9.42, 36.19], [-11.06, 7.98, 36.18], [-4.6, 5.45, 35.52], [-12.02, 6.53, 35.53], [-7.15, 7.86, 35.41], [-8.45, -1.26, 35.41], [-2.39, 8.82, 35.24], [-14.24, 3.18, 35.24], [-6.97, 4.98, 34.91], [-9.66, 7.02, 34.91], [-1.18, 0.54, 34.74], [-14.42, 6.06, 34.73], [-4.75, 8.33, 34.62], [-11.87, 3.65, 34.63], [-3.79, 9.78, 33.97], [-13.88, 7.61, 33.96], [-15.59, 4.2, 33.78], [-5.79, 6.4, 33.58], [-10.84, 5.59, 33.58], [-8.83, 8.7, 33.54], [-3.02, -0.51, 32.85], [-12.57, 7.1, 32.85], [-2.57, 9.39, 32.71], [-13.02, -2.79, 32.71], [-7.22, 7.6, 32.54], [-9.41, 4.39, 32.54], [-9.93, 7.09, 32.13], [-5.66, -0.49, 32.13], [-14.6, 5.35, 31.87], [-2.03, 6.64, 31.87], [-12.06, 4.41, 31.81], [-4.57, 7.58, 31.81], [-8.31, 6.0, 31.07], [-11.36, 8.33, 31.11], [-6.3, 9.06, 31.12], [-16.11, 6.9, 30.83], [-13.33, 4.96, 30.68], [-3.3, 7.03, 30.68], [-12.42, 6.47, 30.12], [-3.15, 0.12, 30.11], [-13.92, 3.37, 29.98], [-2.7, 8.63, 29.98], [-8.14, -1.12, 29.79], [-7.44, 7.72, 29.79], [-14.7, 5.91, 29.27], [-0.88, 0.69, 29.26], [-9.85, 6.8, 29.14], [-6.78, 5.19, 29.14], [-10.58, -1.42, 29.12], [-5.0, 8.01, 29.12], [-10.58, 5.31, 28.36], [-6.05, 6.68, 28.36], [-8.83, 8.7, 28.41], [-13.65, 7.54, 28.18], [-4.01, 9.85, 28.17], [-15.59, 4.2, 28.12], [-11.82, 6.15, 27.42], [-4.81, 5.85, 27.42], [-9.48, 4.58, 27.21], [-7.14, 7.42, 27.21], [-12.97, -2.25, 27.15], [-2.56, 8.89, 27.16], [-1.03, 0.79, 48.53], [-13.53, 0.41, 48.53], [-6.61, 4.71, 48.48], [-8.98, 1.9, 48.48], [-4.28, 3.11, 48.28], [-11.32, 3.49, 48.27], [-15.07, 1.5, 47.58], [-2.44, 1.75, 47.45], [-12.12, -0.54, 47.45], [-7.27, 0.6, 47.22], [-5.51, 3.97, 47.34], [-10.08, 2.64, 47.34], [-3.43, -0.12, 46.56], [-11.12, 1.32, 46.56], [-6.24, 2.51, 46.52], [-9.35, 4.1, 46.52], [-1.39, 3.41, 46.39], [-13.16, -2.2, 46.38], [-5.89, -0.36, 45.87], [-8.66, 1.57, 45.87], [-2.21, 5.95, 45.68], [-13.39, 0.66, 45.68], [-3.67, 2.82, 45.53], [-10.88, -1.62, 45.53], [-2.79, 4.34, 44.98], [-12.81, 2.26, 44.98], [-14.55, -1.2, 44.81], [-4.75, 0.98, 44.53], [-9.8, 0.22, 44.54], [-7.79, 3.3, 44.58], [-4.06, 4.88, 43.85], [-11.53, 1.71, 43.85], [-1.52, 3.96, 43.79], [-14.08, 2.64, 43.78], [-6.18, 2.22, 43.52], [-8.37, -1.02, 43.52], [-8.89, 1.68, 43.13], [-6.7, 4.91, 43.13], [-13.54, -0.09, 42.93], [-1.02, 1.3, 42.93], [-11.01, -1.0, 42.79], [-3.54, 2.19, 42.79], [-7.27, 0.6, 42.1], [-10.32, 2.9, 42.06], [-5.27, 3.7, 42.05], [-15.07, 1.5, 41.86], [-12.32, -0.48, 41.68], [-2.23, 1.68, 41.67], [-11.36, 0.96, 41.01], [-4.23, 5.63, 41.01], [-12.86, -2.03, 40.9], [-1.7, 3.24, 40.9], [-9.14, 4.32, 40.73], [-6.45, 2.28, 40.73], [-13.72, 0.49, 40.4], [-1.87, 6.12, 40.4], [-8.97, 1.44, 40.23], [-5.59, -0.23, 40.22], [-11.5, 3.83, 40.11], [-4.08, 2.75, 40.12], [-9.5, -0.12, 39.46], [-5.05, 1.32, 39.45], [-7.8, 3.3, 39.27], [-12.54, 1.9, 39.07], [-3.05, 4.69, 39.07], [-14.54, -1.2, 39.02], [-10.82, 0.39, 38.34], [-3.74, 0.8, 38.34], [-8.29, -0.5, 38.2], [-6.27, 1.71, 38.2], [-13.97, 3.12, 38.0], [-1.62, 3.48, 38.0], [-1.1, 0.78, 37.64], [-13.45, 0.42, 37.64], [-6.78, 4.41, 37.44], [-8.81, 2.2, 37.44], [-4.26, 3.5, 37.3], [-11.34, 3.09, 37.3], [-15.06, 1.5, 36.62], [-2.53, 2.0, 36.57], [-12.02, -0.8, 36.57], [-7.28, 0.6, 36.37], [-5.57, 4.02, 36.19], [-10.02, 2.58, 36.18], [-3.56, 0.06, 35.52], [-10.98, 1.13, 35.53], [-6.11, 2.47, 35.41], [-9.49, 4.14, 35.41], [-1.35, 3.42, 35.24], [-13.2, -2.21, 35.24], [-5.93, -0.41, 34.91], [-8.62, 1.62, 34.91], [-2.21, 5.94, 34.74], [-13.38, 0.67, 34.73], [-3.71, 2.93, 34.62], [-10.83, -1.74, 34.63], [-2.75, 4.38, 33.97], [-12.84, 2.22, 33.96], [-14.55, -1.2, 33.78], [-4.75, 1.0, 33.58], [-9.8, 0.19, 33.58], [-7.79, 3.3, 33.54], [-4.06, 4.89, 32.85], [-11.53, 1.7, 32.85], [-1.53, 3.99, 32.71], [-14.06, 2.61, 32.71], [-6.18, 2.2, 32.54], [-8.37, -1.01, 32.54], [-8.89, 1.69, 32.13], [-6.7, 4.91, 32.13], [-13.56, -0.05, 31.86], [-0.99, 1.25, 31.86], [-11.02, -0.98, 31.81], [-3.53, 2.18, 31.8], [-7.27, 0.6, 31.07], [-10.33, 2.93, 31.12], [-5.26, 3.66, 31.11], [-15.07, 1.5, 30.83], [-12.29, -0.43, 30.67], [-2.26, 1.63, 30.67], [-11.4, 1.07, 30.11], [-4.2, 5.53, 30.12], [-12.88, -2.03, 29.97], [-1.67, 3.23, 29.97], [-9.19, 4.28, 29.79], [-6.41, 2.32, 29.79], [-13.68, 0.51, 29.26], [-1.93, 6.09, 29.27], [-8.82, 1.41, 29.14], [-5.73, -0.2, 29.14], [-11.63, 3.98, 29.12], [-3.97, 2.61, 29.12], [-9.54, -0.08, 28.35], [-5.01, 1.28, 28.35], [-7.8, 3.29, 28.41], [-12.62, 2.15, 28.18], [-2.98, 4.45, 28.18], [-14.55, -1.2, 28.1], [-10.78, 0.74, 27.41], [-3.77, 0.46, 27.41], [-8.44, -0.81, 27.2], [-6.12, 2.02, 27.2], [-14.07, 3.1, 27.16], [-1.58, 3.44, 27.15]], "largest_force_eV_per_A": 0.042}, "run_times": ["structure search with the learned potential PET-MAD and D3 (387 atoms): 1,405 s on 16 vCPUs (AMD EPYC).", "r²SCAN+rVV10 potentials and edges of a bulk crystal in our DFT code, 2 runs (3 to 36 atoms): 5 to 29 s each on 16 vCPUs (AMD EPYC, Intel Xeon).", "HSE06 band edges of a bulk crystal in our DFT code (3 atoms): 6 s on 16 vCPUs (AMD EPYC).", "HSE06 band edges of a bulk crystal in our DFT code (36 atoms): 14 s on 60 vCPUs (AMD EPYC).", "r²SCAN+rVV10 relaxation of a slab in our DFT code, 2 runs (387 atoms): 1,346 to 3,104 s each on 60 vCPUs (Intel Xeon).", "r²SCAN+rVV10 single point of a slab in our DFT code, 2 runs (387 atoms): 402 to 929 s each on 60 vCPUs (Intel Xeon).", "r²SCAN+rVV10 relaxation of a slab in our DFT code, 3 runs (99 to 288 atoms): 131 to 510 s each on 16 vCPUs (AMD EPYC, Intel Xeon).", "r²SCAN+rVV10 single point of a slab in our DFT code, 3 runs (99 to 288 atoms): 76 to 290 s each on 16 vCPUs (AMD EPYC)."]}